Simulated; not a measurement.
{"formula": "Hf4GaSi3", "space_group": "Pmm2", "property": "Bader charges", "method": {"name": "r²SCAN, with Bader's analysis of the density", "program": "our DFT code", "known_error": "In our tests on over 100 crystals, our DFT code's and VASP's mean charges of an element differed by 0.01 e in the median, and by about 0.3 e at most, in perchlorates, where our DFT code's match a calculation with all the electrons."}, "notes": ["Sites are numbered by element in the order of the structure's list, and are given only where an element's atoms differ by 0.05 e or more.", "A Bader charge is not an oxidation state: in a salt it's usually smaller, and in an alloy it also counts how the atoms share the space.", "Our own script averages the atoms' charges, and gives any maximum of the density on a bond between two like atoms of a non-metal or metalloid to those atoms.", "Electrons between the atoms, as in an electride, count as an atom's unless the density has a maximum there.", "The values leave out spin–orbit coupling."], "structure": {"cell": {"a": 3.725, "b": 3.746, "c": 9.887}, "sites": [["Hf", "1a", 0, 0, 0], ["Hf", "1b", 0, 0.5, 0.288], ["Hf", "1c", 0.5, 0, 0.493], ["Hf", "1d", 0.5, 0.5, 0.7909], ["Ga", "1a", 0, 0, 0.7227], ["Si", "1b", 0, 0.5, 0.5633], ["Si", "1c", 0.5, 0, 0.2207], ["Si", "1d", 0.5, 0.5, 0.0642]], "relaxed_in": "r²SCAN", "starting_structure": "a guess, made by putting other elements into another crystal's structure, and relaxing or resizing it with learned potentials"}, "values": {"mean_charges_e": {"Hf": 1.35, "Ga": -1.17, "Si": -1.41}, "charges_of_unlike_sites_e": {"Si1": -1.48, "Si2": -1.38, "Si3": -1.37}, "mean_basin_volumes_Å3": {"Hf": 15.0, "Ga": 18.7, "Si": 19.8}}, "ground_state": {"method": "r²SCAN", "program": "our DFT code", "energy_above_hull_meV_per_atom": 2, "magnetic_order": "none"}, "run_times": {"this_property": ["Our DFT code, r²SCAN single point with Bader charges (8 atoms, 704 k-points): 66 s on 4 vCPUs (AMD EPYC)."]}}